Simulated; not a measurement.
{"series": "Single impacts of an atom at 25 eV on amorphous SiO₂ with 4.1 Si–CH₃ per nm², along the normal, aimed at a point 0.1 Å from the highest Si atom", "what_changes": "the projectile", "about": "These values are gathered from the members' own records, and the series may have further members that aren't given here. A pair of members is compared in the methods that have both. The methods disagree on it if two put it in opposite orders, each by more than any stated margin, and it's otherwise too close to tell if one is within that margin. Signs are counted likewise. A percentage is null where the mean size is within the margin. Agreement between methods doesn't show that they're right.", "quantities": [{"quantity": "the share of its energy that the projectile takes away, in %", "methods_and_checks": ["Each value is from one trajectory of a neutral atom into a slab at rest, by Born–Oppenheimer dynamics in VASP in the functional that is named. It hasn't been checked against measurements. The periodic cells are small, which can change what leaves and the damage. Such cells were tested against much larger ones with Ar, on a learned potential. Where either cell lost an atom off its top, both lost as many in about 70%. The counts of broken bonds differed by 28% of their mean. Bonds are judged by distance."], "members": [{"member": "H", "note": "In r²SCAN: The H is reflected, and keeps 22.07 eV (88.3% of its energy). Nothing else leaves within 82 fs. No bond is left broken or new. Its own record lists a doubt.", "r²SCAN": 88.3}, {"member": "Ar", "note": "In r²SCAN: The Ar is reflected, and keeps 3.46 eV (13.8% of its energy). Nothing else leaves within 548 fs. Once relaxed, atoms of the slab that have moved by over 1 Å: 3 C, 1 O and 9 H (the deepest began 1.2 Å beneath the host's top), of which 5 took a like atom's place (4 with no change of bonds, as when a group turns). The furthest move is 4.98 Å. Bonds between its remaining atoms that are broken: none. New ones: none. That is only a rearrangement, within 0.2 eV of the untouched slab's energy. Its own record lists a doubt.", "r²SCAN": 13.8}, {"member": "Kr", "note": "In r²SCAN: The Kr is reflected, and keeps 1.39 eV (5.6% of its energy). Nothing else leaves within 374 fs. Once relaxed, atoms of the slab that have moved by over 1 Å: 3 C, 1 O and 12 H (the deepest began 1.2 Å beneath the host's top), of which 8 took a like atom's place (7 with no change of bonds, as when a group turns). The furthest move is 4.23 Å. Bonds between its remaining atoms that are broken: none. New ones: none. Its own record lists a doubt.", "r²SCAN": 5.6}, {"member": "Xe", "note": "In r²SCAN: The Xe is reflected, and keeps 1.54 eV (6.1% of its energy). Nothing else leaves within 533 fs. Once relaxed, atoms of the slab that have moved by over 1 Å: 3 C, 1 O and 11 H (the deepest began 1.2 Å beneath the host's top), of which 8 took a like atom's place (7 with no change of bonds, as when a group turns). The furthest move is 4.51 Å. Bonds between its remaining atoms that are broken: none. New ones: none. That is only a rearrangement, within 0.2 eV of the untouched slab's energy. Its own record lists a doubt.", "r²SCAN": 6.1}]}, {"quantity": "the projectile's greatest depth beneath the host's highest atom, in Å", "methods_and_checks": ["Each value is from one trajectory of a neutral atom into a slab at rest, by Born–Oppenheimer dynamics in VASP in the functional that is named. It hasn't been checked against measurements."], "members": [{"member": "H", "note": "Its own record lists a doubt.", "r²SCAN": -0.25}, {"member": "Ar", "note": "Its own record lists a doubt.", "r²SCAN": -0.88}, {"member": "Kr", "note": "Its own record lists a doubt.", "r²SCAN": -0.76}, {"member": "Xe", "note": "Its own record lists a doubt.", "r²SCAN": -0.5}]}, {"quantity": "the greatest kinetic energy of any of the slab's atoms, in eV", "methods_and_checks": ["Each value is from one trajectory of a neutral atom into a slab at rest, by Born–Oppenheimer dynamics in VASP in the functional that is named. It hasn't been checked against measurements."], "members": [{"member": "H", "note": "Its own record lists a doubt.", "r²SCAN": 2.59}, {"member": "Ar", "note": "Its own record lists a doubt.", "r²SCAN": 4.12}, {"member": "Kr", "note": "Its own record lists a doubt.", "r²SCAN": 3.83}, {"member": "Xe", "note": "Its own record lists a doubt.", "r²SCAN": 3.3}]}, {"quantity": "the potential energy at the step with the greatest force on the projectile, in eV", "methods_and_checks": ["Single points in VASP on structures from one r²SCAN trajectory for each member, counted from the slab at rest and the projectile far away. All the methods share those structures, and what an impact leaves is partly chance, so their agreement doesn't make a jump between members a trend. No such energy has been checked against a measurement."], "members": [{"member": "H", "note": "Its own record lists a doubt.", "r²SCAN": 23.45, "r²SCAN+rVV10": 23.43, "PBEsol": 23.27, "RPBE": 23.65}, {"member": "Ar", "note": "Its own record lists a doubt.", "r²SCAN": 13.15, "r²SCAN+rVV10": 13.0, "PBEsol": 12.55, "RPBE": 13.81}, {"member": "Kr", "note": "Its own record lists a doubt.", "r²SCAN": 11.42, "r²SCAN+rVV10": 11.24, "PBEsol": 10.8, "RPBE": 12.09}, {"member": "Xe", "note": "Its own record lists a doubt.", "r²SCAN": 10.35, "r²SCAN+rVV10": 10.12, "PBEsol": 9.62, "RPBE": 10.92}], "agreement": {"margin": 0.2, "all methods": {"on_each_member's_sign": {"agree": 4, "disagree": 0}, "on_each_pair's_order": {"agree": 6, "disagree": 0}}, "r²SCAN+rVV10 against r²SCAN": {"on_each_member's_sign": {"agree": 4, "disagree": 0}, "on_each_pair's_order": {"agree": 6, "disagree": 0}, "mean_difference": -0.145, "mean_absolute_difference_as_percent_of_the_mean_size": 1.0, "mean_absolute_difference_in_changes_between_members_as_percent_of_their_mean_size": 1.6}, "PBEsol against r²SCAN": {"on_each_member's_sign": {"agree": 4, "disagree": 0}, "on_each_pair's_order": {"agree": 6, "disagree": 0}, "mean_difference": -0.532, "mean_absolute_difference_as_percent_of_the_mean_size": 3.6, "mean_absolute_difference_in_changes_between_members_as_percent_of_their_mean_size": 4.1}, "RPBE against r²SCAN": {"on_each_member's_sign": {"agree": 4, "disagree": 0}, "on_each_pair's_order": {"agree": 6, "disagree": 0}, "mean_difference": 0.525, "mean_absolute_difference_as_percent_of_the_mean_size": 3.6, "mean_absolute_difference_in_changes_between_members_as_percent_of_their_mean_size": 3.7}}}, {"quantity": "the lasting energy of the relaxed slab and of all that left it, in eV", "methods_and_checks": ["Single points in VASP on structures from one r²SCAN trajectory for each member, counted from the slab at rest and the projectile far away. All the methods share those structures, and what an impact leaves is partly chance, so their agreement doesn't make a jump between members a trend. No such energy has been checked against a measurement. The periodic cells are small, which can change what leaves and the damage. Such cells were tested against much larger ones with Ar, on a learned potential. Where either cell lost an atom off its top, both lost as many in about 70%. The counts of broken bonds differed by 28% of their mean. Bonds are judged by distance."], "members": [{"member": "H", "note": "No bond is left broken or new. Its own record lists a doubt."}, {"member": "Ar", "note": "Its own record lists a doubt.", "r²SCAN": -0.02, "r²SCAN+rVV10": 0.0, "PBEsol": 0.07, "RPBE": -0.11}, {"member": "Kr", "note": "Its own record lists a doubt.", "r²SCAN": 0.22, "r²SCAN+rVV10": 0.23, "PBEsol": 0.27, "RPBE": 0.14}, {"member": "Xe", "note": "Its own record lists a doubt.", "r²SCAN": -0.07, "r²SCAN+rVV10": -0.04, "PBEsol": -0.03, "RPBE": -0.25}], "agreement": {"margin": 0.3, "all methods": {"on_each_member's_sign": {"agree": 0, "disagree": 0, "too_close_to_tell": 3}, "on_each_pair's_order": {"agree": 0, "disagree": 0, "too_close_to_tell": 3}}, "r²SCAN+rVV10 against r²SCAN": {"on_each_member's_sign": {"agree": 0, "disagree": 0, "too_close_to_tell": 3}, "on_each_pair's_order": {"agree": 0, "disagree": 0, "too_close_to_tell": 3}, "mean_difference": 0.02, "mean_absolute_difference_as_percent_of_the_mean_size": null, "mean_absolute_difference_in_changes_between_members_as_percent_of_their_mean_size": null}, "PBEsol against r²SCAN": {"on_each_member's_sign": {"agree": 0, "disagree": 0, "too_close_to_tell": 3}, "on_each_pair's_order": {"agree": 0, "disagree": 0, "too_close_to_tell": 3}, "mean_difference": 0.06, "mean_absolute_difference_as_percent_of_the_mean_size": null, "mean_absolute_difference_in_changes_between_members_as_percent_of_their_mean_size": null}, "RPBE against r²SCAN": {"on_each_member's_sign": {"agree": 0, "disagree": 0, "too_close_to_tell": 3}, "on_each_pair's_order": {"agree": 0, "disagree": 0, "too_close_to_tell": 3}, "mean_difference": -0.117, "mean_absolute_difference_as_percent_of_the_mean_size": null, "mean_absolute_difference_in_changes_between_members_as_percent_of_their_mean_size": null}}}]}